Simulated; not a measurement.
{"title": "Electromigration through the bulk of TiSi2: activation energies and diffusion coefficients", "crystal": {"formula": "TiSi2", "structure": "C54", "space group": "Fddd (70)", "r²SCAN conventional cell's edges in Å, and its angles": [4.779, 8.228, 8.522, 90.0, 90.0, 90.0]}, "method": "Plane-wave PAW DFT in our DFT code, in a periodic cell of 96 sites, at the perfect crystal's lattice at 0 K, with no spin–orbit coupling or zero-point energy. The learned potential PET-MAD proposed the starting structures, and gives none of the values. Structures and vibrations are r²SCAN's, without spin, with 0.25 eV of Gaussian smearing and k-points about 0.25 Å⁻¹ apart. Energies are single points on an interpolated mesh that is three times as fine, extrapolated from 0.15 eV of smearing to none, each with a search for lower electronic and magnetic states at 0.38 Å⁻¹. PBEsol and RPBE take those structures, scaled to their own volumes of the crystal. The smooth cutoff's middle is 360 eV in r²SCAN and 360 eV in the others. Each energy is corrected to zero pressure, by r²SCAN's stress and bulk modulus. Saddles are from climbing-image elastic bands, and each carrier counts only the lowest routes that were found.", "lab_check": "This method missed its lab check. The main method differed from the measured values of 12 energies of vacancies' formation and migration by 12% on average; 5 elements' activation energies of self-diffusion by 3% on average; 5 elements' diffusion coefficients at high temperatures by a factor of 6.9 on average (all too low); 7 tracers' activation energies in compounds by 27% on average (5 too high); and 4 tracers' diffusion coefficients in compounds by a factor of 110 on average (all too low). Those are in Al, Co, Cu, Mo, MoSi2, Ni2Si, Ni3Al, NiAl, TiAl and W, and we found no firm value for Ru, Rh or Ir. Only the compounds' tracers were outside our limits. Compounds were taken as exactly stoichiometric, though a slight excess of one element can move their energies by more than these misses.", "our_tests": "In r²SCAN, in five or six crystals of high symmetry, cells of over twice the size moved 24 single defects' formation energies by 2% on average (0.13 eV at most), and 10 vacancies' barriers by 2% (0.08 eV). One of those cells' 9 searches for an interstitial missed its lowest form, by 0.2 eV. Denser k-points moved such energies by under 1% on average, and prefactors by up to threefold. A second search, on another potential, repeated 20 of 20 defects' barriers, and VASP's single points differed on 13 by under 1% on average (0.04 eV at most). A search can still miss a lower form or route. ", "about": "A current moves atoms by biasing their diffusion, and this gives that diffusion through the bulk, from the listed carriers alone. Their walks' count of parallel paths can be threefold off. A narrow line's surfaces and boundaries are usually faster. An activation energy is the slope of an Arrhenius plot at 300 °C, and includes the carrier's formation. An element's D is its drift speed under a unit force on its atoms, times kT. It counts only net transport. Cycles that swap like atoms add nothing to it, so a tracer can diffuse many times faster, with a lower activation energy. The faster element's drift first changes the composition, while a void needs whole formula units to leave, whose D is that with the composition kept. The divacancy has one vacancy of each element, and an antisite's vacancy is on the sites that the antisite has joined. Defects are dilute and in equilibrium, which a real film may be far from at 400 °C or less. All methods take their entropies from r²SCAN's classical harmonic vibrations, with any under 1.0 THz raised to that, and with an even thermal expansion to first order. Electrons' and spins' entropies are left out. A compound's formation energies are effective ones: the slope of the Arrhenius plot of a defect's number at 300 °C, at a fixed composition, which is about zero for the defect that holds an excess. An excess of either element is held in solution, though a real crystal may shed it as another phase. The temperatures stand for a working chip, an accelerated test and the hottest step in making its wiring, at zero pressure. The current's force isn't calculated here.", "by composition": {"stoichiometric": {"along a": {"each carrier's activation energy at its limiting saddle, eV": {"Si vacancy": {"r²SCAN": 2.87, "PBEsol": 3.22, "RPBE": 2.76}, "Ti vacancy": {"r²SCAN": 6.44, "PBEsol": 6.36, "RPBE": 5.87}, "divacancy": {"r²SCAN": 6.12, "PBEsol": 6.19, "RPBE": 5.61}, "Si interstitial": {"r²SCAN": 2.37, "PBEsol": 2.54, "RPBE": 2.37}, "Ti interstitial": {"r²SCAN": 4.79, "PBEsol": 5.03, "RPBE": 4.66}}, "Si": {"set mainly, in r²SCAN at 300 °C, by the": "Si interstitial", "activation energy, eV": {"r²SCAN": 2.38, "PBEsol": 2.54, "RPBE": 2.38, "spread": "0.17 eV, or 7% of their mean size"}, "r²SCAN prefactor, cm²/s": 0.04, "r²SCAN activation volume, in atoms' volumes": 0.37, "log10 of D, in cm²/s": {"100 °C": {"r²SCAN": -33.4, "PBEsol": -35.8, "RPBE": -33.4, "spread": 2.4}, "300 °C": {"r²SCAN": -22.2, "PBEsol": -23.8, "RPBE": -22.3, "spread": 1.6}, "400 °C": {"r²SCAN": -19.1, "PBEsol": -20.5, "RPBE": -19.1, "spread": 1.4}}}, "Ti": {"set mainly, in r²SCAN at 300 °C, by the": "Ti interstitial", "activation energy, eV": {"r²SCAN": 4.82, "PBEsol": 5.08, "RPBE": 4.7, "spread": "0.38 eV, or 8% of their mean size"}, "r²SCAN prefactor, cm²/s": 1.0, "r²SCAN activation volume, in atoms' volumes": 0.7, "log10 of D, in cm²/s": {"100 °C": {"r²SCAN": -64.9, "PBEsol": -68.1, "RPBE": -63.1, "spread": 5.0}, "300 °C": {"r²SCAN": -42.2, "PBEsol": -44.4, "RPBE": -41.0, "spread": 3.4}, "400 °C": {"r²SCAN": -35.9, "PBEsol": -37.7, "RPBE": -34.9, "spread": 2.8}}}, "whole formula units": {"set mainly, in r²SCAN at 300 °C, by the": "Ti interstitial", "activation energy, eV": {"r²SCAN": 4.82, "PBEsol": 5.08, "RPBE": 4.7, "spread": "0.38 eV, or 8% of their mean size"}, "r²SCAN prefactor, cm²/s": 4.0, "r²SCAN activation volume, in atoms' volumes": 0.7, "log10 of D, in cm²/s": {"100 °C": {"r²SCAN": -64.4, "PBEsol": -67.7, "RPBE": -62.6, "spread": 5.1}, "300 °C": {"r²SCAN": -41.7, "PBEsol": -43.9, "RPBE": -40.5, "spread": 3.4}, "400 °C": {"r²SCAN": -35.4, "PBEsol": -37.2, "RPBE": -34.4, "spread": 2.8}}}}, "along b": {"each carrier's activation energy at its limiting saddle, eV": {"Si vacancy": {"r²SCAN": 2.87, "PBEsol": 3.22, "RPBE": 2.76}, "Ti vacancy": {"r²SCAN": 6.44, "PBEsol": 6.36, "RPBE": 5.87}, "divacancy": {"r²SCAN": 6.12, "PBEsol": 6.19, "RPBE": 5.61}, "Si interstitial": {"r²SCAN": 2.73, "PBEsol": 2.83, "RPBE": 2.63}, "Ti interstitial": {"r²SCAN": 4.89, "PBEsol": 5.13, "RPBE": 4.76}}, "Si": {"set mainly, in r²SCAN at 300 °C, by the": "Si interstitial", "activation energy, eV": {"r²SCAN": 2.76, "PBEsol": 2.83, "RPBE": 2.67, "spread": "0.16 eV, or 6% of their mean size"}, "r²SCAN prefactor, cm²/s": 0.3, "r²SCAN activation volume, in atoms' volumes": 0.57, "log10 of D, in cm²/s": {"100 °C": {"r²SCAN": -37.7, "PBEsol": -39.3, "RPBE": -36.4, "spread": 2.9}, "300 °C": {"r²SCAN": -24.8, "PBEsol": -25.9, "RPBE": -23.9, "spread": 2.0}, "400 °C": {"r²SCAN": -21.2, "PBEsol": -22.2, "RPBE": -20.4, "spread": 1.8}}}, "Ti": {"set mainly, in r²SCAN at 300 °C, by the": "Ti interstitial", "activation energy, eV": {"r²SCAN": 4.9, "PBEsol": 5.14, "RPBE": 4.77, "spread": "0.37 eV, or 7% of their mean size"}, "r²SCAN prefactor, cm²/s": 20.0, "r²SCAN activation volume, in atoms' volumes": 0.78, "log10 of D, in cm²/s": {"100 °C": {"r²SCAN": -64.9, "PBEsol": -67.8, "RPBE": -63.0, "spread": 4.8}, "300 °C": {"r²SCAN": -41.8, "PBEsol": -43.7, "RPBE": -40.5, "spread": 3.2}, "400 °C": {"r²SCAN": -35.4, "PBEsol": -37.0, "RPBE": -34.3, "spread": 2.7}}}, "whole formula units": {"set mainly, in r²SCAN at 300 °C, by the": "Ti interstitial", "activation energy, eV": {"r²SCAN": 4.9, "PBEsol": 5.14, "RPBE": 4.77, "spread": "0.37 eV, or 7% of their mean size"}, "r²SCAN prefactor, cm²/s": 50.0, "r²SCAN activation volume, in atoms' volumes": 0.78, "log10 of D, in cm²/s": {"100 °C": {"r²SCAN": -64.5, "PBEsol": -67.4, "RPBE": -62.5, "spread": 4.9}, "300 °C": {"r²SCAN": -41.4, "PBEsol": -43.2, "RPBE": -40.0, "spread": 3.2}, "400 °C": {"r²SCAN": -35.0, "PBEsol": -36.5, "RPBE": -33.8, "spread": 2.7}}}}, "along c": {"each carrier's activation energy at its limiting saddle, eV": {"Si vacancy": {"r²SCAN": 3.21, "PBEsol": 3.47, "RPBE": 3.0}, "Ti vacancy": {"r²SCAN": 6.44, "PBEsol": 6.36, "RPBE": 5.87}, "divacancy": {"r²SCAN": 6.12, "PBEsol": 6.19, "RPBE": 5.61}, "Si interstitial": {"r²SCAN": 2.73, "PBEsol": 2.83, "RPBE": 2.63}, "Ti interstitial": {"r²SCAN": 4.79, "PBEsol": 5.03, "RPBE": 4.66}}, "Si": {"set mainly, in r²SCAN at 300 °C, by the": "Si interstitial", "activation energy, eV": {"r²SCAN": 2.73, "PBEsol": 2.83, "RPBE": 2.63, "spread": "0.20 eV, or 7% of their mean size"}, "r²SCAN prefactor, cm²/s": 0.1, "r²SCAN activation volume, in atoms' volumes": 0.38, "log10 of D, in cm²/s": {"100 °C": {"r²SCAN": -37.7, "PBEsol": -39.3, "RPBE": -36.5, "spread": 2.8}, "300 °C": {"r²SCAN": -24.9, "PBEsol": -25.9, "RPBE": -24.1, "spread": 1.8}, "400 °C": {"r²SCAN": -21.3, "PBEsol": -22.2, "RPBE": -20.6, "spread": 1.6}}}, "Ti": {"set mainly, in r²SCAN at 300 °C, by the": "Ti interstitial", "activation energy, eV": {"r²SCAN": 4.84, "PBEsol": 5.1, "RPBE": 4.72, "spread": "0.38 eV, or 8% of their mean size"}, "r²SCAN prefactor, cm²/s": 10.0, "r²SCAN activation volume, in atoms' volumes": 0.71, "log10 of D, in cm²/s": {"100 °C": {"r²SCAN": -64.3, "PBEsol": -67.4, "RPBE": -62.5, "spread": 4.9}, "300 °C": {"r²SCAN": -41.5, "PBEsol": -43.5, "RPBE": -40.3, "spread": 3.2}, "400 °C": {"r²SCAN": -35.2, "PBEsol": -36.8, "RPBE": -34.1, "spread": 2.7}}}, "whole formula units": {"set mainly, in r²SCAN at 300 °C, by the": "Ti interstitial", "activation energy, eV": {"r²SCAN": 4.84, "PBEsol": 5.1, "RPBE": 4.72, "spread": "0.38 eV, or 8% of their mean size"}, "r²SCAN prefactor, cm²/s": 30.0, "r²SCAN activation volume, in atoms' volumes": 0.71, "log10 of D, in cm²/s": {"100 °C": {"r²SCAN": -63.8, "PBEsol": -67.0, "RPBE": -62.0, "spread": 5.0}, "300 °C": {"r²SCAN": -41.1, "PBEsol": -43.0, "RPBE": -39.8, "spread": 3.2}, "400 °C": {"r²SCAN": -34.7, "PBEsol": -36.3, "RPBE": -33.6, "spread": 2.7}}}}}, "0.2 at.% more Si": {"along a": {"each carrier's activation energy at its limiting saddle, eV": {"Si vacancy": {"r²SCAN": 3.94, "PBEsol": 4.16, "RPBE": 3.69}, "Ti vacancy": {"r²SCAN": 4.3, "PBEsol": 4.48, "RPBE": 4.0}, "divacancy": {"r²SCAN": 5.05, "PBEsol": 5.25, "RPBE": 4.68}, "Si interstitial": {"r²SCAN": 1.3, "PBEsol": 1.59, "RPBE": 1.44}, "Ti interstitial": {"r²SCAN": 6.94, "PBEsol": 6.91, "RPBE": 6.53}}, "Si": {"set mainly, in r²SCAN at 300 °C, by the": "Si interstitial", "activation energy, eV": {"r²SCAN": 1.31, "PBEsol": 1.6, "RPBE": 1.45, "spread": "0.29 eV, or 20% of their mean size"}, "r²SCAN prefactor, cm²/s": 0.0004, "r²SCAN activation volume, in atoms' volumes": 0.29, "log10 of D, in cm²/s": {"100 °C": {"r²SCAN": -21.0, "PBEsol": -24.9, "RPBE": -22.8, "spread": 3.9}, "300 °C": {"r²SCAN": -14.9, "PBEsol": -17.4, "RPBE": -16.0, "spread": 2.5}, "400 °C": {"r²SCAN": -13.1, "PBEsol": -15.3, "RPBE": -14.1, "spread": 2.2}}}, "Ti": {"set mainly, in r²SCAN at 300 °C, by the": "Ti vacancy", "activation energy, eV": {"r²SCAN": 4.3, "PBEsol": 4.48, "RPBE": 4.0, "spread": "0.48 eV, or 11% of their mean size"}, "r²SCAN prefactor, cm²/s": 0.003, "r²SCAN activation volume, in atoms' volumes": 1.31, "log10 of D, in cm²/s": {"100 °C": {"r²SCAN": -60.5, "PBEsol": -63.0, "RPBE": -56.6, "spread": 6.4}, "300 °C": {"r²SCAN": -40.3, "PBEsol": -41.9, "RPBE": -37.7, "spread": 4.2}, "400 °C": {"r²SCAN": -34.7, "PBEsol": -36.1, "RPBE": -32.5, "spread": 3.6}}}, "whole formula units": {"set mainly, in r²SCAN at 300 °C, by the": "Ti vacancy", "activation energy, eV": {"r²SCAN": 4.3, "PBEsol": 4.48, "RPBE": 4.0, "spread": "0.48 eV, or 11% of their mean size"}, "r²SCAN prefactor, cm²/s": 0.009, "r²SCAN activation volume, in atoms' volumes": 1.31, "log10 of D, in cm²/s": {"100 °C": {"r²SCAN": -60.1, "PBEsol": -62.5, "RPBE": -56.1, "spread": 6.4}, "300 °C": {"r²SCAN": -39.8, "PBEsol": -41.4, "RPBE": -37.2, "spread": 4.2}, "400 °C": {"r²SCAN": -34.2, "PBEsol": -35.6, "RPBE": -32.0, "spread": 3.6}}}}, "along b": {"each carrier's activation energy at its limiting saddle, eV": {"Si vacancy": {"r²SCAN": 3.94, "PBEsol": 4.16, "RPBE": 3.69}, "Ti vacancy": {"r²SCAN": 4.3, "PBEsol": 4.48, "RPBE": 4.0}, "divacancy": {"r²SCAN": 5.05, "PBEsol": 5.25, "RPBE": 4.68}, "Si interstitial": {"r²SCAN": 1.66, "PBEsol": 1.89, "RPBE": 1.7}, "Ti interstitial": {"r²SCAN": 7.03, "PBEsol": 7.01, "RPBE": 6.62}}, "Si": {"set mainly, in r²SCAN at 300 °C, by the": "Si interstitial", "activation energy, eV": {"r²SCAN": 1.66, "PBEsol": 1.89, "RPBE": 1.7, "spread": "0.23 eV, or 13% of their mean size"}, "r²SCAN prefactor, cm²/s": 0.001, "r²SCAN activation volume, in atoms' volumes": 0.3, "log10 of D, in cm²/s": {"100 °C": {"r²SCAN": -25.3, "PBEsol": -28.5, "RPBE": -25.8, "spread": 3.2}, "300 °C": {"r²SCAN": -17.5, "PBEsol": -19.5, "RPBE": -17.8, "spread": 2.0}, "400 °C": {"r²SCAN": -15.4, "PBEsol": -17.1, "RPBE": -15.6, "spread": 1.7}}}, "Ti": {"set mainly, in r²SCAN at 300 °C, by the": "Ti vacancy", "activation energy, eV": {"r²SCAN": 4.3, "PBEsol": 4.48, "RPBE": 4.0, "spread": "0.48 eV, or 11% of their mean size"}, "r²SCAN prefactor, cm²/s": 0.009, "r²SCAN activation volume, in atoms' volumes": 1.31, "log10 of D, in cm²/s": {"100 °C": {"r²SCAN": -60.1, "PBEsol": -62.6, "RPBE": -56.1, "spread": 6.5}, "300 °C": {"r²SCAN": -39.8, "PBEsol": -41.4, "RPBE": -37.2, "spread": 4.2}, "400 °C": {"r²SCAN": -34.2, "PBEsol": -35.6, "RPBE": -32.0, "spread": 3.6}}}, "whole formula units": {"set mainly, in r²SCAN at 300 °C, by the": "Ti vacancy", "activation energy, eV": {"r²SCAN": 4.3, "PBEsol": 4.48, "RPBE": 4.0, "spread": "0.48 eV, or 11% of their mean size"}, "r²SCAN prefactor, cm²/s": 0.03, "r²SCAN activation volume, in atoms' volumes": 1.31, "log10 of D, in cm²/s": {"100 °C": {"r²SCAN": -59.6, "PBEsol": -62.1, "RPBE": -55.6, "spread": 6.5}, "300 °C": {"r²SCAN": -39.3, "PBEsol": -41.0, "RPBE": -36.8, "spread": 4.2}, "400 °C": {"r²SCAN": -33.7, "PBEsol": -35.1, "RPBE": -31.5, "spread": 3.6}}}}, "along c": {"each carrier's activation energy at its limiting saddle, eV": {"Si vacancy": {"r²SCAN": 4.28, "PBEsol": 4.41, "RPBE": 3.94}, "Ti vacancy": {"r²SCAN": 4.3, "PBEsol": 4.48, "RPBE": 4.0}, "divacancy": {"r²SCAN": 5.05, "PBEsol": 5.25, "RPBE": 4.68}, "Si interstitial": {"r²SCAN": 1.66, "PBEsol": 1.89, "RPBE": 1.7}, "Ti interstitial": {"r²SCAN": 6.94, "PBEsol": 6.91, "RPBE": 6.53}}, "Si": {"set mainly, in r²SCAN at 300 °C, by the": "Si interstitial", "activation energy, eV": {"r²SCAN": 1.66, "PBEsol": 1.89, "RPBE": 1.7, "spread": "0.23 eV, or 13% of their mean size"}, "r²SCAN prefactor, cm²/s": 0.001, "r²SCAN activation volume, in atoms' volumes": 0.3, "log10 of D, in cm²/s": {"100 °C": {"r²SCAN": -25.3, "PBEsol": -28.4, "RPBE": -25.8, "spread": 3.1}, "300 °C": {"r²SCAN": -17.5, "PBEsol": -19.5, "RPBE": -17.8, "spread": 2.0}, "400 °C": {"r²SCAN": -15.3, "PBEsol": -17.0, "RPBE": -15.6, "spread": 1.7}}}, "Ti": {"set mainly, in r²SCAN at 300 °C, by the": "Ti vacancy", "activation energy, eV": {"r²SCAN": 4.3, "PBEsol": 4.48, "RPBE": 4.0, "spread": "0.48 eV, or 11% of their mean size"}, "r²SCAN prefactor, cm²/s": 0.01, "r²SCAN activation volume, in atoms' volumes": 1.31, "log10 of D, in cm²/s": {"100 °C": {"r²SCAN": -60.0, "PBEsol": -62.5, "RPBE": -56.1, "spread": 6.4}, "300 °C": {"r²SCAN": -39.8, "PBEsol": -41.4, "RPBE": -37.2, "spread": 4.2}, "400 °C": {"r²SCAN": -34.2, "PBEsol": -35.6, "RPBE": -32.0, "spread": 3.6}}}, "whole formula units": {"set mainly, in r²SCAN at 300 °C, by the": "Ti vacancy", "activation energy, eV": {"r²SCAN": 4.3, "PBEsol": 4.48, "RPBE": 4.0, "spread": "0.48 eV, or 11% of their mean size"}, "r²SCAN prefactor, cm²/s": 0.03, "r²SCAN activation volume, in atoms' volumes": 1.31, "log10 of D, in cm²/s": {"100 °C": {"r²SCAN": -59.6, "PBEsol": -62.0, "RPBE": -55.6, "spread": 6.4}, "300 °C": {"r²SCAN": -39.3, "PBEsol": -40.9, "RPBE": -36.7, "spread": 4.2}, "400 °C": {"r²SCAN": -33.7, "PBEsol": -35.1, "RPBE": -31.5, "spread": 3.6}}}}}, "0.2 at.% more Ti": {"along a": {"each carrier's activation energy at its limiting saddle, eV": {"Si vacancy": {"r²SCAN": 2.09, "PBEsol": 2.38, "RPBE": 1.99}, "Ti vacancy": {"r²SCAN": 8.0, "PBEsol": 8.05, "RPBE": 7.41}, "divacancy": {"r²SCAN": 6.9, "PBEsol": 7.03, "RPBE": 6.38}, "Si interstitial": {"r²SCAN": 3.16, "PBEsol": 3.38, "RPBE": 3.14}, "Ti interstitial": {"r²SCAN": 3.23, "PBEsol": 3.34, "RPBE": 3.12}}, "Si": {"set mainly, in r²SCAN at 300 °C, by the": "Si vacancy", "activation energy, eV": {"r²SCAN": 2.09, "PBEsol": 2.38, "RPBE": 1.99, "spread": "0.39 eV, or 18% of their mean size"}, "r²SCAN prefactor, cm²/s": 0.01, "r²SCAN activation volume, in atoms' volumes": 1.05, "log10 of D, in cm²/s": {"100 °C": {"r²SCAN": -30.0, "PBEsol": -34.0, "RPBE": -28.7, "spread": 5.3}, "300 °C": {"r²SCAN": -20.2, "PBEsol": -22.8, "RPBE": -19.3, "spread": 3.5}, "400 °C": {"r²SCAN": -17.5, "PBEsol": -19.7, "RPBE": -16.7, "spread": 3.0}}}, "Ti": {"set mainly, in r²SCAN at 300 °C, by the": "Ti interstitial", "activation energy, eV": {"r²SCAN": 3.25, "PBEsol": 3.39, "RPBE": 3.16, "spread": "0.23 eV, or 7% of their mean size"}, "r²SCAN prefactor, cm²/s": 0.004, "r²SCAN activation volume, in atoms' volumes": 0.49, "log10 of D, in cm²/s": {"100 °C": {"r²SCAN": -46.3, "PBEsol": -48.3, "RPBE": -45.1, "spread": 3.2}, "300 °C": {"r²SCAN": -31.0, "PBEsol": -32.4, "RPBE": -30.2, "spread": 2.2}, "400 °C": {"r²SCAN": -26.8, "PBEsol": -28.0, "RPBE": -26.1, "spread": 1.9}}}, "whole formula units": {"set mainly, in r²SCAN at 300 °C, by the": "Ti interstitial", "activation energy, eV": {"r²SCAN": 3.25, "PBEsol": 3.39, "RPBE": 3.16, "spread": "0.23 eV, or 7% of their mean size"}, "r²SCAN prefactor, cm²/s": 0.01, "r²SCAN activation volume, in atoms' volumes": 0.49, "log10 of D, in cm²/s": {"100 °C": {"r²SCAN": -45.8, "PBEsol": -47.8, "RPBE": -44.6, "spread": 3.2}, "300 °C": {"r²SCAN": -30.6, "PBEsol": -31.9, "RPBE": -29.8, "spread": 2.1}, "400 °C": {"r²SCAN": -26.3, "PBEsol": -27.5, "RPBE": -25.6, "spread": 1.9}}}}, "along b": {"each carrier's activation energy at its limiting saddle, eV": {"Si vacancy": {"r²SCAN": 2.09, "PBEsol": 2.38, "RPBE": 1.99}, "Ti vacancy": {"r²SCAN": 8.0, "PBEsol": 8.05, "RPBE": 7.41}, "divacancy": {"r²SCAN": 6.9, "PBEsol": 7.03, "RPBE": 6.38}, "Si interstitial": {"r²SCAN": 3.51, "PBEsol": 3.67, "RPBE": 3.4}, "Ti interstitial": {"r²SCAN": 3.33, "PBEsol": 3.44, "RPBE": 3.22}}, "Si": {"set mainly, in r²SCAN at 300 °C, by the": "Si vacancy", "activation energy, eV": {"r²SCAN": 2.07, "PBEsol": 2.37, "RPBE": 1.97, "spread": "0.39 eV, or 18% of their mean size"}, "r²SCAN prefactor, cm²/s": 0.02, "r²SCAN activation volume, in atoms' volumes": 1.03, "log10 of D, in cm²/s": {"100 °C": {"r²SCAN": -29.6, "PBEsol": -33.6, "RPBE": -28.2, "spread": 5.4}, "300 °C": {"r²SCAN": -19.8, "PBEsol": -22.4, "RPBE": -18.9, "spread": 3.5}, "400 °C": {"r²SCAN": -17.1, "PBEsol": -19.3, "RPBE": -16.3, "spread": 3.0}}}, "Ti": {"set mainly, in r²SCAN at 300 °C, by the": "Ti interstitial", "activation energy, eV": {"r²SCAN": 3.34, "PBEsol": 3.45, "RPBE": 3.23, "spread": "0.22 eV, or 7% of their mean size"}, "r²SCAN prefactor, cm²/s": 0.04, "r²SCAN activation volume, in atoms' volumes": 0.57, "log10 of D, in cm²/s": {"100 °C": {"r²SCAN": -46.4, "PBEsol": -48.0, "RPBE": -44.9, "spread": 3.1}, "300 °C": {"r²SCAN": -30.7, "PBEsol": -31.7, "RPBE": -29.7, "spread": 2.0}, "400 °C": {"r²SCAN": -26.3, "PBEsol": -27.2, "RPBE": -25.5, "spread": 1.7}}}, "whole formula units": {"set mainly, in r²SCAN at 300 °C, by the": "Ti interstitial", "activation energy, eV": {"r²SCAN": 3.34, "PBEsol": 3.45, "RPBE": 3.23, "spread": "0.22 eV, or 7% of their mean size"}, "r²SCAN prefactor, cm²/s": 0.1, "r²SCAN activation volume, in atoms' volumes": 0.57, "log10 of D, in cm²/s": {"100 °C": {"r²SCAN": -45.9, "PBEsol": -47.5, "RPBE": -44.5, "spread": 3.0}, "300 °C": {"r²SCAN": -30.2, "PBEsol": -31.3, "RPBE": -29.3, "spread": 2.0}, "400 °C": {"r²SCAN": -25.8, "PBEsol": -26.8, "RPBE": -25.0, "spread": 1.8}}}}, "along c": {"each carrier's activation energy at its limiting saddle, eV": {"Si vacancy": {"r²SCAN": 2.43, "PBEsol": 2.63, "RPBE": 2.23}, "Ti vacancy": {"r²SCAN": 8.0, "PBEsol": 8.05, "RPBE": 7.41}, "divacancy": {"r²SCAN": 6.9, "PBEsol": 7.03, "RPBE": 6.38}, "Si interstitial": {"r²SCAN": 3.51, "PBEsol": 3.67, "RPBE": 3.4}, "Ti interstitial": {"r²SCAN": 3.23, "PBEsol": 3.34, "RPBE": 3.12}}, "Si": {"set mainly, in r²SCAN at 300 °C, by the": "Si vacancy", "activation energy, eV": {"r²SCAN": 2.43, "PBEsol": 2.63, "RPBE": 2.23, "spread": "0.39 eV, or 16% of their mean size"}, "r²SCAN prefactor, cm²/s": 0.03, "r²SCAN activation volume, in atoms' volumes": 0.96, "log10 of D, in cm²/s": {"100 °C": {"r²SCAN": -34.4, "PBEsol": -37.0, "RPBE": -31.7, "spread": 5.3}, "300 °C": {"r²SCAN": -22.9, "PBEsol": -24.6, "RPBE": -21.2, "spread": 3.4}, "400 °C": {"r²SCAN": -19.8, "PBEsol": -21.2, "RPBE": -18.3, "spread": 2.9}}}, "Ti": {"set mainly, in r²SCAN at 300 °C, by the": "Ti interstitial", "activation energy, eV": {"r²SCAN": 3.27, "PBEsol": 3.41, "RPBE": 3.18, "spread": "0.24 eV, or 7% of their mean size"}, "r²SCAN prefactor, cm²/s": 0.03, "r²SCAN activation volume, in atoms' volumes": 0.5, "log10 of D, in cm²/s": {"100 °C": {"r²SCAN": -45.7, "PBEsol": -47.6, "RPBE": -44.4, "spread": 3.2}, "300 °C": {"r²SCAN": -30.4, "PBEsol": -31.6, "RPBE": -29.5, "spread": 2.1}, "400 °C": {"r²SCAN": -26.1, "PBEsol": -27.1, "RPBE": -25.3, "spread": 1.8}}}, "whole formula units": {"set mainly, in r²SCAN at 300 °C, by the": "Ti interstitial", "activation energy, eV": {"r²SCAN": 3.27, "PBEsol": 3.41, "RPBE": 3.18, "spread": "0.24 eV, or 7% of their mean size"}, "r²SCAN prefactor, cm²/s": 0.08, "r²SCAN activation volume, in atoms' volumes": 0.5, "log10 of D, in cm²/s": {"100 °C": {"r²SCAN": -45.3, "PBEsol": -47.1, "RPBE": -44.0, "spread": 3.1}, "300 °C": {"r²SCAN": -29.9, "PBEsol": -31.1, "RPBE": -29.0, "spread": 2.1}, "400 °C": {"r²SCAN": -25.6, "PBEsol": -26.6, "RPBE": -24.9, "spread": 1.7}}}}}}, "for reference, copper, calculated alike": {"set mainly, in r²SCAN at 300 °C, by the": "Cu vacancy", "activation energy, eV": {"r²SCAN": 1.96, "PBEsol": 2.07, "RPBE": 1.68, "spread": "0.39 eV, or 20% of their mean size"}, "r²SCAN prefactor, cm²/s": 0.05, "r²SCAN activation volume, in atoms' volumes": 0.83, "log10 of D, in cm²/s": {"100 °C": {"r²SCAN": -27.8, "PBEsol": -29.3, "RPBE": -24.1, "spread": 5.2}, "300 °C": {"r²SCAN": -18.6, "PBEsol": -19.5, "RPBE": -16.1, "spread": 3.4}, "400 °C": {"r²SCAN": -16.0, "PBEsol": -16.8, "RPBE": -13.9, "spread": 2.9}}}, "doubts": ["Some of these results are doubtful; see the notes after them."], "notes_on_the_results": {"doubts": ["It leaves out the Si antisite with a vacancy and Ti antisite with a vacancy, which could be faster.", "For the divacancy: The potential's search left paths untried or unsettled that might be lower."]}}